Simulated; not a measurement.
{"formula": "ZnP2N4", "space_group": "R-3", "property": "phonon spectrum", "method": {"name": "harmonic phonons by finite displacements in r²SCAN", "program": "The DFT code for the forces and phonopy 4.13 for the interpolation, with our own scripts for the force constants and sums", "known_error": "In our tests of r²SCAN on insulators without moments, the highest optical frequency at Γ, without any longitudinal shift, was typically 1.3% from the measured one (91 crystals) and the entropy at 298 K 1.2% (62), with nine in ten within about 6 and 4%, but one soft polar mode was 30% too low."}, "notes": ["The force constants are from frozen waves at 4 distinct wavevectors, on a superlattice that is at least 16 Å across.", "The LO–TO splitting is from Born charges and ε∞ found by perturbation theory with r²SCAN.", "The optical frequencies at Γ are without the shift of the longitudinal modes.", "The sums over the modes are given whether or not the crystal survives to each temperature, and leave out anharmonicity and thermal expansion.", "An instability between the calculated wavevectors could be missed, as could a weak one to a uniform strain.", "The Debye temperature is that of a Debye spectrum with the same mean frequency, and can lie far from the usual one, which rests on the sound waves.", "The dispersion's lines are in the reciprocal axes of the conventional cell, and run from Γ up to the wave that doubles the primitive cell. A point with * is interpolated, which is least sure for the lowest branches, and can make a real mode imaginary. At ζ = 0 the longitudinal modes have their shift for that direction. Only the lowest and the highest modes are listed, and … stands for the rest.", "Wavevectors q are in the reciprocal axes of the conventional cell. After ≡ comes the shortest equivalent one.", "The remaining notes are on the crystal's structure and ground state.", "The gap in r²SCAN is typically 20 to 30% too narrow, by our tests."], "structure": {"cell": {"a": 13.271, "c": 8.724}, "sites": [["Zn", "18f", 0.0179, 0.2123, 0.2548], ["P", "18f", 0.004, 0.2024, 0.9173], ["P", "18f", 0.0223, 0.2147, 0.584], ["N", "18f", 0.0031, 0.6509, 0.7524], ["N", "18f", 0.0613, 0.194, 0.7537], ["N", "18f", 0.0886, 0.2122, 0.0568], ["N", "18f", 0.1069, 0.2172, 0.4462]], "relaxed_in": "r²SCAN", "starting_structure": "a guess, made by putting other elements into another crystal's structure, and relaxing or resizing it with learned potentials"}, "values": {"has_imaginary_modes": false, "highest_frequency_cm-1": 1226, "optical_frequencies_at_gamma_cm-1": [124, 138, 138, 141, 149, 149, 157, 157, 162, 166, 166, 170, 181, 181, 182, 205, 205, 214, 214, 217, 254, 257, 266, 266, 272, 289, 289, 289, 300, 300, 302, 327, 327, 330, 333, 333, 345, 352, 359, 359, 378, 398, 398, 398, 400, 400, 428, 429, 429, 444, 444, 478, 484, 484, 486, 488, 488, 511, 511, 523, 523, 525, 543, 574, 581, 581, 583, 583, 583, 607, 614, 614, 622, 625, 625, 656, 686, 686, 714, 714, 716, 721, 721, 739, 763, 763, 788, 791, 810, 810, 817, 820, 820, 846, 846, 857, 909, 909, 934, 983, 986, 993, 993, 996, 996, 1002, 1012, 1012, 1033, 1033, 1042, 1086, 1117, 1125, 1130, 1130, 1145, 1145, 1163, 1163, 1188, 1188, 1202], "highest_longitudinal_frequency_at_gamma_cm-1": 1226, "frequencies_at_zone_boundary_cm-1": {"q = (0, 1/2, 1) ≡ (1/2, 1/2, 0)": [78, 96, 122, 130, 137, 141, 151, 155, 159, 159, 162, 164, 169, 172, 172, 180, 189, 192, 198, 211, 220, 224, 230, 235, 252, 258, 267, 272, 273, 274, 280, 295, 300, 305, 307, 322, 328, 336, 339, 346, 351, 361, 361, 375, 386, 393, 398, 405, 418, 424, 437, 439, 448, 450, 456, 465, 466, 483, 499, 503, 509, 514, 524, 526, 545, 546, 555, 563, 573, 576, 591, 592, 609, 619, 620, 624, 629, 638, 671, 680, 692, 697, 710, 722, 725, 738, 744, 763, 765, 785, 792, 797, 809, 820, 835, 846, 860, 866, 876, 888, 902, 918, 983, 984, 992, 995, 1002, 1003, 1006, 1013, 1024, 1033, 1042, 1086, 1106, 1114, 1131, 1134, 1135, 1146, 1149, 1163, 1180, 1190, 1212, 1220], "q = (1/2, 0, 1/2)": [101, 101, 122, 128, 140, 144, 154, 156, 160, 164, 165, 168, 182, 184, 185, 185, 193, 196, 201, 202, 211, 218, 233, 233, 242, 248, 261, 265, 273, 274, 275, 289, 302, 303, 307, 319, 325, 330, 340, 345, 351, 366, 369, 380, 390, 395, 396, 397, 407, 407, 421, 425, 448, 453, 463, 467, 474, 477, 500, 508, 516, 519, 524, 524, 553, 554, 568, 574, 581, 583, 586, 589, 606, 609, 618, 628, 633, 633, 661, 675, 693, 695, 702, 710, 737, 751, 755, 766, 768, 786, 794, 803, 809, 817, 821, 845, 861, 866, 881, 884, 897, 911, 986, 986, 990, 992, 997, 1004, 1015, 1016, 1027, 1032, 1044, 1086, 1110, 1111, 1127, 1138, 1140, 1148, 1165, 1165, 1182, 1191, 1197, 1208], "q = (0, 0, 3/2) ≡ (0, 1, 1/2)": [135, 140, 148, 148, 153, 153, 159, 159, 160, 160, 166, 167, 181, 185, 185, 185, 185, 193, 193, 201, 202, 202, 219, 236, 255, 255, 265, 272, 277, 277, 302, 302, 302, 302, 306, 320, 327, 339, 341, 341, 342, 351, 351, 364, 389, 389, 398, 398, 420, 420, 430, 433, 433, 433, 462, 462, 467, 467, 485, 498, 526, 526, 541, 541, 557, 560, 561, 561, 577, 577, 588, 601, 601, 604, 608, 608, 608, 623, 664, 690, 698, 698, 712, 712, 758, 758, 761, 761, 772, 793, 812, 812, 819, 827, 827, 829, 858, 861, 865, 865, 906, 906, 988, 988, 989, 989, 992, 1009, 1017, 1017, 1028, 1028, 1044, 1086, 1096, 1103, 1137, 1137, 1142, 1142, 1162, 1189, 1194, 1194, 1195, 1195]}, "dispersion_cm-1": {"(ζ, 0, 0)": {"ζ = 0": [0, 0, 0, 124, 138, 138, 141, 149, 149, 157, 157, 162, 166, 166, 170, 181, 181, 182, 205, 205, 214, "…", 1145, 1145, 1163, 1188, 1188, 1202, 1226], "ζ = 3/4*": [92, 99, 129, 132, 140, 141, 145, 152, 157, 158, 164, 165, 166, 168, 169, "…", 1166, 1176, 1191, 1212, 1219], "ζ = 3/2": [78, 96, 122, 130, 137, 141, 151, 155, 159, 159, 162, 164, 169, 172, 172, "…", 1163, 1180, 1190, 1212, 1220]}, "(ζ, ζ, 0)": {"ζ = 0": [0, 0, 0, 124, 138, 138, 141, 149, 149, 157, 157, 162, 166, 166, 170, 181, 181, 182, 205, 205, 214, "…", 1145, 1145, 1163, 1188, 1188, 1202, 1226], "ζ = 1/3*": [67, 76, 128, 133, 137, 140, 143, 153, 156, 160, 161, 164, 167, 169, 170, "…", 1164, 1182, 1190, 1209, 1222], "ζ = 1/2": [78, 96, 122, 130, 137, 141, 151, 155, 159, 159, 162, 164, 169, 172, 172, "…", 1163, 1180, 1190, 1212, 1220]}, "(0, 0, ζ)": {"ζ = 0": [0, 0, 0, 124, 138, 138, 141, 149, 149, 157, 157, 162, 166, 166, 170, 181, 181, 182, 205, 205, 214, 214, 217, 257, "…", 1145, 1145, 1163, 1163, 1186, 1188, 1188, 1214], "ζ = 3/4*": [113, 121, 121, 130, 134, 134, 146, 146, 156, 165, 166, 166, 169, 174, 174, 184, 184, 196, 200, 200, 219, 219, 233, "…", 1141, 1141, 1154, 1168, 1168, 1196, 1209, 1209], "ζ = 3/2": [135, 140, 148, 148, 153, 153, 159, 159, 160, 160, 166, 167, 181, 185, 185, 185, 185, 193, 193, 201, 202, 202, 219, "…", 1142, 1142, 1162, 1189, 1194, 1194, 1195, 1195]}}, "density_of_states": {"bin_width_cm-1": 100, "percent_of_modes": [1, 14, 11, 12, 10, 10, 8, 7, 7, 5, 6, 8, 1]}, "mean_frequency_cm-1": 576, "mean_frequency_by_element_cm-1": {"Zn": 199, "P": 582, "N": 668}, "debye_temperature_of_the_mean_frequency_K": 1106, "widest_gap_cm-1": 47, "branch_groups": [{"branches": 78, "range_cm-1": [0, 643], "kinetic_energy_percent": {"N": 48, "P": 29, "Zn": 23}}, {"branches": 11, "range_cm-1": [656, 773], "kinetic_energy_percent": {"N": 62, "P": 37}}, {"branches": 13, "range_cm-1": [784, 936], "kinetic_energy_percent": {"N": 58, "P": 42}}, {"branches": 10, "range_cm-1": [983, 1035], "kinetic_energy_percent": {"N": 83, "P": 17}}, {"branches": 1, "range_cm-1": [1042, 1044], "kinetic_energy_percent": {"N": 85, "P": 15}}, {"branches": 1, "range_cm-1": [1086, 1086], "kinetic_energy_percent": {"N": 83, "P": 17}}, {"branches": 12, "range_cm-1": [1096, 1226], "kinetic_energy_percent": {"N": 85, "P": 15}}], "zero_point_energy_meV_per_atom": 107.2, "vibrational_free_energy_meV_per_atom": {"50 K": 107, "100 K": 107, "200 K": 102, "298 K": 93, "600 K": 36, "1000 K": -89}, "vibrational_entropy_J_per_K_mol_atoms": {"50 K": 0.3, "100 K": 2.1, "200 K": 6.8, "298 K": 11.7, "600 K": 24.1, "1000 K": 35.4}, "isochoric_heat_capacity_J_per_K_mol_atoms": {"50 K": 1.1, "100 K": 4.2, "200 K": 10.0, "298 K": 14.3, "600 K": 20.7, "1000 K": 23.2}, "isochoric_specific_heat_at_298_K_J_per_g_K": 0.544, "mean_on_site_force_constant_N_per_m": {"Zn": 193, "P": 752, "N": 453}, "rms_displacement_along_one_axis_at_298_K_Å": {"Zn": 0.066, "P": 0.05, "N": 0.065}, "rms_displacement_along_one_axis_at_0_K_Å": {"Zn": 0.039, "P": 0.036, "N": 0.05}, "rms_displacement_by_axis_at_298_K_Å": {"Zn": {"c": 0.061, "perpendicular to c": 0.069}, "P": {"c": 0.048, "perpendicular to c": 0.051}, "N": {"c": 0.061, "perpendicular to c": 0.068}}}, "ground_state": {"method": "r²SCAN", "program": "dft", "energy_above_hull_meV_per_atom": 0, "magnetic_order": "none"}, "notes_on_the_results": {"notes": ["The zone's boundary is listed only where a wave doubles the cell. The softest mode there has 44% of its kinetic energy on Zn, 29% on N and 27% on P, and moves the atoms mostly perpendicular to c."]}, "run_times": {"this_property": ["r²SCAN single point (42 atoms, 32 k-points): 58 s on 4 vCPUs (Intel Xeon).", "r²SCAN single point, 189 runs: from 9 s (42 atoms, 32 k-points) to 79 s (84 atoms, 16 k-points) on 16 vCPUs, summing to 1.8 h.", "r²SCAN DFPT permittivity and Born charges with their ground state (42 atoms, 3×3×3 k-mesh, further k-points of its own for the field's response): 24 s on 16 vCPUs (Intel Xeon).", "phonopy, phonon spectrum and thermal properties from given force constants (42 atoms): 14 s on 4 vCPUs (AMD EPYC).", "phonopy, phonon density of states from given force constants (42 atoms): 5 s on 4 vCPUs (AMD EPYC).", "phonopy, phonon dispersion from given force constants (42 atoms): 2 s on 4 vCPUs (AMD EPYC).", "Together these used 29 vCPU-hours."]}}